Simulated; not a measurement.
{"formula": "Cu3SnP7", "space_group": "P2_1/m", "property": "orbital make-up of the electronic states", "method": {"name": "r²SCAN, with Löwdin's projections of the states", "program": "our DFT code", "known_error": "In our tests on 61 crystals, our DFT code and VASP agreed within 0.05 eV on a centre and 1 point on a share nine times in ten, but another choice of orbitals often changes a share by 10 to 60% of itself, and typically moves a centre by 0.1 eV, or by 0.3 for an early metal's d and 0.7 for a metal's p."}, "notes": ["Our DFT code projects the states on free atoms' orbitals, made orthogonal by Löwdin's method, and our own script averages over energy, so counts and shares are approximate.", "A shell's centre is the mean energy of the middle 80% of its filled states, over all its element's atoms, and its marks are the means around their 10% and 90% points. Its count includes its share of the bonds, so a formally empty shell has one too.", "Energies are from the valence-band top, and states are counted down to −12 eV, or −17 for Sn 5s, Sn 5p and P 3p. A shell may have gaps between its marks, so its centre is a mean and needn't be a level. Weight in a distant band can pull a mark far out, and the centre too.", "The shares of the highest filled and the lowest empty state are means over any states that are degenerate with them. Those within 0.3 eV can differ, since a flatter band nearby can outweigh that state.", "The rest of the states lies in shells that aren't named, such as most elements' outer s, or in no orbital, as between the atoms. Most metals' empty p shells aren't projected on, so their neighbours' counts and shares take in part of that weight.", "These states are calculated without spin–orbit coupling, which would split Sn 5p."], "structure": {"cell": {"a": 6.202, "b": 10.752, "c": 6.148, "beta": 108.74}, "sites": [["Cu", "2e", 0.1811, 0.25, 0.3898], ["Cu", "4f", 0.1888, 0.0935, 0.8153], ["Sn", "2e", 0.5269, 0.25, 0.7888], ["P", "2e", 0.7982, 0.25, 0.2239], ["P", "4f", 0.1961, 0.5882, 0.299], ["P", "4f", 0.3, 0.0942, 0.2075], ["P", "4f", 0.3277, 0.5744, 0.6739]], "relaxed_in": "r²SCAN", "starting_structure": "a guess, made by putting other elements into another crystal's structure, and relaxing or resizing it with learned potentials"}, "values": {"filled_shells": {"Cu 3d": {"electrons_per_atom": 9.7, "centre_eV": -3.05, "lower_mark_eV": -4.3, "upper_mark_eV": -1.8}, "Sn 5s": {"electrons_per_atom": 1.5, "centre_eV": -7.49, "lower_mark_eV": -10.9, "upper_mark_eV": -2.6}, "Sn 5p": {"electrons_per_atom": 2.5, "centre_eV": -3.82, "lower_mark_eV": -9.7, "upper_mark_eV": -1.0}, "P 3p": {"electrons_per_atom": 3.5, "centre_eV": -4.57, "lower_mark_eV": -9.8, "upper_mark_eV": -1.2}}, "shares_within_0.3_eV_of_the_valence_band_top_percent": {"P 3p": 60, "Cu 3d": 25, "Sn 5p": 2, "the rest": 13}, "shares_within_0.3_eV_of_the_conduction_band_bottom_percent": {"P 3p": 38, "Sn 5p": 18, "Cu 3d": 7, "Sn 5s": 6, "the rest": 31}, "shares_of_the_highest_filled_state_percent": {"P 3p": 61, "Cu 3d": 26, "the rest": 13}, "shares_of_the_lowest_empty_state_percent": {"P 3p": 34, "Sn 5p": 23, "Cu 3d": 10, "Sn 5s": 1, "the rest": 32}}, "ground_state": {"method": "r²SCAN", "program": "our DFT code", "energy_above_hull_meV_per_atom": 18, "magnetic_order": "none"}, "notes_on_the_results": {"notes": ["The remaining notes are on the crystal's structure and ground state.", "At its size, the gap in r²SCAN is typically 20 to 40% too narrow, by our tests, and can be under half the real one."]}, "run_times": {"this_property": ["Our DFT code, r²SCAN single point with density of states (22 atoms, 75 k-points, 600-point k-mesh for the density of states): 54 s on 16 vCPUs (AMD EPYC)."]}}